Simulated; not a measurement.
{"subject": "Diffusion of N along the (10-11)[1-210] symmetric tilt boundary of Ru (hcp)", "series": ["Solutes and the host's own atoms diffusing along the (10-11)[1-210] symmetric tilt boundary of Ru (hcp), in which the moving element changes", "Diffusion of N along grain boundaries of Ru (hcp), in which the boundary changes", "Diffusion of N along the (10-11)[1-210] symmetric tilt boundary of metals, in which the host changes"], "method": "Plane-wave PAW r²SCAN, at a cutoff of 510 eV, with no spin–orbit coupling, zero-point energy, tunnelling or entropy. The periodic cell has 140 sites and one defect, 8.3 Å from its images. Its size is fixed, as are the atoms at its second boundary, 14.4 Å away. The perfect crystal's cell has 96 sites, and meshes that are about as dense. A learned potential proposed the defect's forms and the hops between them, some of several atoms at once, within about 4.5 Å of the boundary. An optimiser of ours then relaxed on r²SCAN's forces the forms that might be lowest, and the forms and saddles of the lowest routes, aiming at 0.03 eV/Å, on 6 k-points and with a Gaussian smearing of 0.25 eV. Those runs had no spin. Hops in which atoms pass from site to site in a ring round the cell were left out. Each relaxed hop was traced from end to end, in steps that move no atom by more than about 1 Å, so a short one may have no points but its ends and its top. No frequencies were calculated. Each energy is a single point on 29 k-points, with a search for lower electronic states, extrapolated from a smearing of 0.15 eV. There the program solves a few k-points and interpolates to the rest, and the search's trials take a coarser mesh. The other methods are such single points on r²SCAN's deciding structures, on 29 k-points, scaled to their own volume of Ru: PBEsol (480 eV, lengths × 0.9954) and RPBE (480 eV, lengths × 1.0116). Lengths, charges and moments are r²SCAN's. A route is a chain of hops that carries N on without end, at least partly along the named direction, and its migration barrier is its highest point over that defect's lowest form. Each activation energy counts from the lowest state in its own cell, so where the boundary binds the mover it can have a higher one than the crystal and still carry more. An activation energy adds the cost of forming that defect from the lowest state of N in the same cell, with the host's atoms taken from or given to the perfect crystal. N was made to travel only as an interstitial.", "known_errors": "In random cases without a gap, a second search, twice as hard and on another potential, changed the easiest direction's value by 0.03 eV on average (2% of the mean value), and by over 0.1 eV in 4 of 32, and the other direction's by 0.02 eV on average (1% of the mean value), and by over 0.1 eV in 3 of 32. In tests, mostly of metals' grain boundaries, a new search in a cell of about twice the area changed the easiest direction's value by 0.15 eV on average (8% of the mean value), and by over 0.1 eV in 7 of 12, and the other direction's by 0.13 eV on average (6% of the mean value), and by over 0.1 eV in 3 of 11. One ordered boundary or interface at 0 K isn't a real one, which is more disordered and has many routes.", "lab_check": "This sort missed its lab check, of activation energies in metals. Differences between guests in one metal were off by 0.41 eV, or 148% of their measured size. Differences between metals' self-diffusion were off by 0.50 eV, or 54% of their measured size. Most guests' measurements are of the triple product, which includes segregation, and were compared with the route's top over the guest in the perfect crystal. The median of three of our higher-energy boundaries stood for a polycrystal. Each was taken in its easiest direction, though a real polycrystal needs the harder ones too.", "clean_boundary": {"method": "r²SCAN", "crystal": "hcp", "disorientation_deg": 57.59, "energy_J_m2": 0.591, "excess_volume_A": 0.06, "work_of_separation_J_m2": 5.73, "roomiest_hole_radius_A": 1.89, "roomiest_hole_radius_in_the_bulk_A": 1.89, "repeat_in_coincidence_cells": 1, "found_by": "A search of 1,969 trials on interatomic potentials, ranked by the learned PET-MAD, varied the grains' slide, the boundary's number of atoms and its repeat, at the crystal's composition. r²SCAN relaxed the lowest candidates, and this is the lowest of those that ended soundly, or the simplest that ties with it."}, "in_the_perfect_crystal": [{"defect": "N on a site", "searched": {"PET-MAD": {"starts": 7, "forms": 3}, "r²SCAN": {"forms": 1}}, "forms": [{"form": "A", "N": {"neighbours_A": {"Ru": [1.98, 1.98, 1.98, 1.98, 2.05]}, "next_atom_beyond_those_A": 3.24, "Voronoi_volume_A3": 11.2, "from_the_nearest_Ru_site_A": 1.76, "Bader_charge_e": -1.04}, "over_the_lowest_form_eV": {"r²SCAN": 0.0}}], "lowest_form_over_the_lowest_state_of_N_here_eV": {"r²SCAN": 1.59, "PBEsol": 1.79, "RPBE": 1.47}}, {"defect": "N as an interstitial", "searched": {"PET-MAD": {"starts": 23, "forms": 2, "paths": 15}, "r²SCAN": {"forms": 2, "paths": 2, "further_tops_looked_at": 1}}, "forms": [{"form": "A", "N": {"neighbours_A": {"Ru": [2.01, 2.01, 2.01, 2.01, 2.01, 2.01]}, "next_atom_beyond_those_A": 3.35, "Voronoi_volume_A3": 8.1, "Bader_charge_e": -1.13}, "over_the_lowest_form_eV": {"r²SCAN": 0.0}}], "lowest_form_over_the_lowest_state_of_N_here_eV": {"r²SCAN": 0.0, "PBEsol": 0.0, "RPBE": 0.0}, "main_hops": [{"hop": 1, "between_forms": ["A", "A"], "atoms_that_move_A": [["N", 2.13]], "N_at_the_top": {"neighbours_A": {"Ru": [1.81, 1.82, 1.82]}, "next_atom_beyond_those_A": 2.66, "Voronoi_volume_A3": 9.3, "Bader_charge_e": -0.94}, "top_over_its_two_ends_eV": {"r²SCAN": [1.01, 1.01]}, "top_over_the_lowest_form_eV": {"r²SCAN": 1.01}}], "lowest_route_in_any_direction": {"hops_in_a_repeat": 2, "repeat_A": 4.26, "highest_hop": 1, "migration_barrier_eV": {"r²SCAN": 1.01, "PBEsol": 1.06, "RPBE": 0.88}}}], "at_the_boundary": [{"defect": "N on a site", "searched": {"PET-MAD": {"starts": 22, "forms": 7}, "r²SCAN": {"forms": 1}}, "forms": [{"form": "A", "N": {"height_A": 0.0, "neighbours_A": {"Ru": [1.92, 1.92, 2.07, 2.07]}, "next_atom_beyond_those_A": 2.91, "Voronoi_volume_A3": 11.7, "from_the_nearest_Ru_site_A": 1.01, "Bader_charge_e": -0.96}, "over_the_lowest_form_eV": {"r²SCAN": 0.0}}], "lowest_form_over_the_lowest_state_of_N_here_eV": {"r²SCAN": 1.0, "PBEsol": 1.17, "RPBE": 0.96}}, {"defect": "N as an interstitial", "searched": {"PET-MAD": {"starts": 62, "forms": 13, "paths": 144}, "r²SCAN": {"forms": 5, "paths": 5, "further_tops_looked_at": 4}}, "forms": [{"form": "A", "N": {"height_A": 1.55, "neighbours_A": {"Ru": [1.91, 2.01, 2.01, 2.03, 2.03]}, "next_atom_beyond_those_A": 2.53, "Voronoi_volume_A3": 9.0, "Bader_charge_e": -1.06}, "over_the_lowest_form_eV": {"r²SCAN": 0.0}}, {"form": "B", "N": {"height_A": 0.99, "neighbours_A": {"Ru": [1.89, 1.9, 1.9, 1.93]}, "next_atom_beyond_those_A": 2.6, "Voronoi_volume_A3": 9.8, "Bader_charge_e": -1.0}, "over_the_lowest_form_eV": {"r²SCAN": 0.21}}, {"form": "C", "N": {"height_A": 1.09, "neighbours_A": {"Ru": [1.9, 1.95, 1.95, 2.04, 2.04, 2.44]}, "next_atom_beyond_those_A": 3.08, "Voronoi_volume_A3": 8.8, "Bader_charge_e": -1.07}, "over_the_lowest_form_eV": {"r²SCAN": 0.26}}, {"form": "D", "N": {"height_A": 2.6, "neighbours_A": {"Ru": [1.87, 1.88, 1.89, 1.89]}, "next_atom_beyond_those_A": 2.89, "Voronoi_volume_A3": 9.6, "Bader_charge_e": -0.98}, "over_the_lowest_form_eV": {"r²SCAN": 0.54}}, {"form": "E", "N": {"height_A": 3.06, "neighbours_A": {"Ru": [2.0, 2.0, 2.02, 2.03, 2.03, 2.04]}, "next_atom_beyond_those_A": 3.17, "Voronoi_volume_A3": 8.2, "Bader_charge_e": -1.13}, "over_the_lowest_form_eV": {"r²SCAN": 0.6}}], "lowest_form_over_the_lowest_state_of_N_here_eV": {"r²SCAN": 0.0, "PBEsol": 0.0, "RPBE": 0.0}, "main_hops": [{"hop": 1, "between_forms": ["A", "C"], "atoms_that_move_A": [["N", 1.28]], "N_at_the_top": {"height_A": 1.32, "neighbours_A": {"Ru": [1.86, 1.89, 1.89]}, "next_atom_beyond_those_A": 2.45, "Voronoi_volume_A3": 9.4, "Bader_charge_e": -0.98}, "top_over_its_two_ends_eV": {"r²SCAN": [0.61, 0.35]}, "top_over_the_lowest_form_eV": {"r²SCAN": 0.61}}, {"hop": 2, "between_forms": ["A", "B"], "atoms_that_move_A": [["N", 1.46]], "N_at_the_top": {"height_A": 1.26, "neighbours_A": {"Ru": [1.84, 1.87, 1.88]}, "next_atom_beyond_those_A": 2.37, "Voronoi_volume_A3": 9.6, "Bader_charge_e": -1.0}, "top_over_its_two_ends_eV": {"r²SCAN": [0.89, 0.68]}, "top_over_the_lowest_form_eV": {"r²SCAN": 0.89}}, {"hop": 3, "between_forms": ["D", "E"], "atoms_that_move_A": [["N", 1.59]], "N_at_the_top": {"height_A": 2.78, "neighbours_A": {"Ru": [1.84, 1.85, 1.88]}, "next_atom_beyond_those_A": 2.41, "Voronoi_volume_A3": 9.2, "Bader_charge_e": -1.0}, "top_over_its_two_ends_eV": {"r²SCAN": [0.87, 0.81]}, "top_over_the_lowest_form_eV": {"r²SCAN": 1.41}}, {"hop": 4, "between_forms": ["C", "D"], "atoms_that_move_A": [["N", 1.77]], "N_at_the_top": {"height_A": 1.82, "neighbours_A": {"Ru": [1.86, 1.86, 1.87]}, "next_atom_beyond_those_A": 2.28, "Voronoi_volume_A3": 9.1, "Bader_charge_e": -1.02}, "top_over_its_two_ends_eV": {"r²SCAN": [1.25, 0.98]}, "top_over_the_lowest_form_eV": {"r²SCAN": 1.52}}, {"hop": 5, "between_forms": ["A", "E"], "atoms_that_move_A": [["N", 2.53]], "N_at_the_top": {"height_A": 2.58, "neighbours_A": {"Ru": [1.82, 1.82, 1.82]}, "next_atom_beyond_those_A": 2.62, "Voronoi_volume_A3": 9.5, "Bader_charge_e": -0.94}, "top_over_its_two_ends_eV": {"r²SCAN": [1.68, 1.09]}, "top_over_the_lowest_form_eV": {"r²SCAN": 1.68}}], "lowest_route_along_[1-210]": {"hops_in_a_repeat": 2, "repeat_A": {"[1-210]": 2.7, "[10-1-2]": 0.0}, "highest_hop": 2, "migration_barrier_eV": {"r²SCAN": 0.89, "PBEsol": 0.96, "RPBE": 0.81}}, "lowest_route_along_[10-1-2]": {"hops_in_a_repeat": 4, "repeat_A": {"[1-210]": 1.35, "[10-1-2]": 4.86}, "highest_hop": 5, "migration_barrier_eV": {"r²SCAN": 1.68, "PBEsol": 1.76, "RPBE": 1.5}}}], "result": {"in the perfect crystal": {"carried_in_r²SCAN_by": "N as an interstitial", "activation_energy_eV": {"r²SCAN": 1.01, "PBEsol": 1.06, "RPBE": 0.88}}, "along [1-210]": {"carried_in_r²SCAN_by": "N as an interstitial", "activation_energy_eV": {"r²SCAN": 0.89, "PBEsol": 0.96, "RPBE": 0.81}}, "along [10-1-2]": {"carried_in_r²SCAN_by": "N as an interstitial", "activation_energy_eV": {"r²SCAN": 1.68, "PBEsol": 1.76, "RPBE": 1.5}}, "segregation_energy_eV_negative_if_bound": {"r²SCAN": -0.69, "PBEsol": -0.71, "RPBE": -0.63}, "easiest_top_over_the_lowest_state_in_the_perfect_crystal_eV": {"r²SCAN": 0.21, "PBEsol": 0.26, "RPBE": 0.17}, "easiest_direction_less_the_perfect_crystal_eV": {"r²SCAN": -0.11, "PBEsol": -0.1, "RPBE": -0.07}, "agreement": "The methods agree on the sign. In r²SCAN, PBEsol and RPBE the activation energy is lower along the boundary. They span 0.04 eV, or 36% of the largest.", "with_the_segregation_energy_counted": {"about": "That difference plus the segregation energy is the change in the activation energy of the flux of N, while it's dilute and in equilibrium with the perfect crystal. A strongly bound one soon fills its sites, and then gains less.", "easiest_direction_less_the_perfect_crystal_eV": {"r²SCAN": -0.8, "PBEsol": -0.81, "RPBE": -0.7}, "agreement": "The methods agree on the sign. In r²SCAN, PBEsol and RPBE that flux has a lower activation energy along the boundary. They span 0.11 eV, or 14% of the largest."}, "log10_rates": {"about": "The common logarithm of (kT/h) exp(−E/kT), per second, with that activation energy as E. The prefactor is assumed, and entropies and correlation are left out, so it may be off by a few powers of ten.", "at_100_C": {"easiest direction": {"r²SCAN": 0.9, "PBEsol": -0.1, "RPBE": 2.0, "spread": 2.1}, "perfect crystal": {"r²SCAN": -0.8, "PBEsol": -1.4, "RPBE": 1.0, "spread": 2.4}}, "at_400_C": {"easiest direction": {"r²SCAN": 6.5, "PBEsol": 6.0, "RPBE": 7.1, "spread": 1.1}, "perfect crystal": {"r²SCAN": 5.6, "PBEsol": 5.2, "RPBE": 6.6, "spread": 1.4}}}}, "structures": {"of": "N as an interstitial, at the boundary, relaxed in r²SCAN", "cell_A": [[6.7603, -4.8633, 0.0], [6.7603, 4.8633, 0.0], [0.0, 0.0, 28.8611]], "boundary_at_z_A": 14.43, "symbols": "Ru Ru Ru Ru Ru Ru Ru Ru Ru Ru Ru Ru Ru Ru Ru Ru Ru Ru Ru Ru Ru Ru Ru Ru Ru Ru Ru Ru Ru Ru Ru Ru Ru Ru Ru Ru Ru Ru Ru Ru Ru Ru Ru Ru Ru Ru Ru Ru Ru Ru Ru Ru Ru Ru Ru Ru Ru Ru Ru Ru Ru Ru Ru Ru Ru Ru Ru Ru Ru Ru Ru Ru Ru Ru Ru Ru Ru Ru Ru Ru Ru Ru Ru Ru Ru Ru Ru Ru Ru Ru Ru Ru Ru Ru Ru Ru Ru Ru Ru Ru Ru Ru Ru Ru Ru Ru Ru Ru Ru Ru Ru Ru Ru Ru Ru Ru Ru Ru Ru Ru Ru Ru Ru Ru Ru Ru Ru Ru Ru Ru Ru Ru Ru Ru Ru Ru Ru Ru Ru Ru N", "lowest_form_A": [[2.03, 2.2, 0.0], [0.68, 4.43, 0.0], [0.68, 0.77, 1.88], [0.68, 0.77, 26.98], [4.73, 2.2, 0.0], [3.38, 4.43, 0.0], [3.38, 0.77, 1.88], [3.38, 0.77, 26.98], [7.44, 2.2, 0.0], [6.08, 4.43, 0.0], [6.08, 0.77, 1.88], [6.08, 0.77, 26.98], [10.14, 2.2, 0.0], [8.79, 4.43, 0.0], [8.79, 0.77, 1.88], [8.79, 0.77, 26.98], [12.84, 2.2, 0.0], [11.49, 4.43, 0.0], [11.49, 0.77, 1.88], [11.49, 0.77, 26.98], [0.68, 3.34, 2.27], [2.03, 1.85, 3.97], [-0.68, 4.47, 4.29], [0.67, 2.98, 6.0], [2.03, 0.73, 6.35], [-0.68, 4.1, 8.04], [0.67, 1.86, 8.4], [2.02, 0.34, 10.1], [-0.7, 2.99, 10.41], [0.61, 1.44, 12.09], [0.65, 4.09, 12.53], [-0.71, 2.64, 14.5], [0.67, 0.41, 14.44], [0.64, 4.12, 16.38], [0.66, 1.51, 16.74], [-0.68, 3.01, 18.44], [2.02, 0.38, 18.75], [0.67, 1.88, 20.47], [-0.68, 4.12, 20.82], [2.03, 0.75, 22.51], [0.68, 2.99, 22.86], [-0.68, 4.48, 24.58], [2.03, 1.86, 24.9], [0.67, 3.34, 26.59], [3.38, 3.34, 2.27], [4.73, 1.85, 3.96], [2.03, 4.47, 4.29], [3.38, 2.98, 6.0], [4.73, 0.73, 6.34], [2.03, 4.11, 8.04], [3.38, 1.86, 8.4], [4.74, 0.37, 10.1], [2.02, 3.0, 10.37], [3.44, 1.44, 12.09], [3.4, 4.09, 12.53], [2.02, 2.67, 14.78], [3.38, 0.41, 14.44], [3.4, 4.12, 16.38], [3.39, 1.51, 16.74], [2.02, 3.01, 18.44], [4.74, 0.39, 18.76], [3.38, 1.88, 20.47], [2.03, 4.12, 20.82], [4.73, 0.75, 22.51], [3.38, 2.99, 22.86], [2.03, 4.48, 24.57], [4.73, 1.86, 24.9], [3.38, 3.34, 26.59], [6.08, 3.34, 2.27], [7.44, 1.85, 3.97], [4.73, 4.47, 4.29], [6.08, 2.98, 6.0], [7.44, 0.74, 6.35], [4.73, 4.1, 8.04], [6.08, 1.86, 8.39], [7.43, 0.38, 10.12], [4.74, 2.99, 10.41], [6.06, 1.51, 12.14], [6.06, 4.08, 12.55], [4.76, 2.64, 14.5], [6.09, 0.4, 14.43], [6.08, 4.11, 16.33], [6.07, 1.54, 16.72], [4.73, 3.01, 18.44], [7.43, 0.39, 18.76], [6.08, 1.88, 20.47], [4.73, 4.12, 20.82], [7.43, 0.75, 22.52], [6.08, 2.99, 22.86], [4.73, 4.48, 24.58], [7.44, 1.86, 24.9], [6.08, 3.35, 26.59], [8.79, 3.34, 2.27], [10.14, 1.85, 3.97], [7.44, 4.47, 4.29], [8.79, 2.98, 6.0], [10.14, 0.74, 6.35], [7.43, 4.1, 8.05], [8.78, 1.86, 8.4], [10.14, 0.38, 10.12], [7.43, 2.98, 10.45], [8.78, 1.51, 12.15], [8.78, 4.06, 12.55], [7.43, 2.66, 14.44], [8.78, 0.42, 14.46], [8.78, 4.1, 16.33], [8.78, 1.53, 16.74], [7.43, 3.01, 18.43], [10.14, 0.4, 18.76], [8.78, 1.88, 20.47], [7.43, 4.12, 20.81], [10.14, 0.75, 22.51], [8.79, 2.99, 22.86], [7.43, 4.48, 24.58], [10.14, 1.86, 24.9], [8.79, 3.34, 26.59], [11.49, 3.34, 2.27], [12.84, 1.85, 3.96], [10.14, 4.47, 4.29], [11.49, 2.98, 6.0], [12.84, 0.73, 6.34], [10.14, 4.1, 8.05], [11.49, 1.86, 8.39], [12.83, 0.37, 10.1], [10.14, 2.98, 10.45], [11.5, 1.51, 12.14], [11.5, 4.08, 12.55], [10.14, 2.66, 14.44], [11.47, 0.4, 14.43], [11.49, 4.11, 16.33], [11.5, 1.54, 16.72], [10.14, 3.01, 18.43], [12.83, 0.39, 18.76], [11.49, 1.88, 20.47], [10.14, 4.12, 20.81], [12.84, 0.75, 22.51], [11.49, 2.99, 22.86], [10.14, 4.48, 24.58], [12.84, 1.86, 24.9], [11.49, 3.35, 26.59], [2.02, 2.64, 12.88]], "top_of_the_easiest_route_A": [[2.03, 2.2, 0.0], [0.68, 4.43, 0.0], [0.68, 0.77, 1.88], [0.68, 0.77, 26.98], [4.73, 2.2, 0.0], [3.38, 4.43, 0.0], [3.38, 0.77, 1.88], [3.38, 0.77, 26.98], [7.44, 2.2, 0.0], [6.08, 4.43, 0.0], [6.08, 0.77, 1.88], [6.08, 0.77, 26.98], [10.14, 2.2, 0.0], [8.79, 4.43, 0.0], [8.79, 0.77, 1.88], [8.79, 0.77, 26.98], [12.84, 2.2, 0.0], [11.49, 4.43, 0.0], [11.49, 0.77, 1.88], [11.49, 0.77, 26.98], [0.67, 3.34, 2.27], [2.02, 1.85, 3.96], [-0.69, 4.47, 4.29], [0.66, 2.98, 6.0], [2.01, 0.74, 6.34], [-0.7, 4.11, 8.04], [0.65, 1.86, 8.39], [2.01, 0.36, 10.1], [-0.72, 3.0, 10.4], [0.63, 1.34, 12.05], [0.63, 4.24, 12.4], [-0.66, 2.64, 14.47], [0.7, 0.39, 14.45], [0.68, 4.13, 16.39], [0.7, 1.5, 16.76], [-0.65, 3.0, 18.44], [2.05, 0.38, 18.76], [0.7, 1.87, 20.47], [-0.65, 4.11, 20.82], [2.04, 0.74, 22.52], [0.69, 2.99, 22.86], [-0.66, 4.47, 24.58], [2.04, 1.86, 24.9], [0.68, 3.34, 26.59], [3.37, 3.34, 2.27], [4.72, 1.85, 3.96], [2.02, 4.47, 4.28], [3.36, 2.98, 6.0], [4.71, 0.74, 6.34], [2.01, 4.11, 8.04], [3.35, 1.87, 8.39], [4.7, 0.39, 10.13], [2.0, 3.0, 10.39], [3.36, 1.48, 12.1], [3.36, 4.1, 12.55], [2.11, 2.65, 14.84], [3.4, 0.39, 14.44], [3.45, 4.13, 16.41], [3.44, 1.49, 16.76], [2.06, 3.0, 18.44], [4.77, 0.37, 18.77], [3.4, 1.87, 20.47], [2.05, 4.12, 20.82], [4.75, 0.74, 22.52], [3.39, 2.99, 22.86], [2.04, 4.47, 24.58], [4.74, 1.86, 24.9], [3.38, 3.34, 26.59], [6.08, 3.34, 2.27], [7.43, 1.85, 3.96], [4.72, 4.47, 4.28], [6.07, 2.98, 6.0], [7.42, 0.74, 6.35], [4.7, 4.11, 8.03], [6.05, 1.87, 8.39], [7.4, 0.39, 10.07], [4.7, 2.99, 10.42], [6.01, 1.56, 12.15], [6.05, 4.08, 12.54], [4.76, 2.64, 14.5], [6.1, 0.41, 14.44], [6.12, 4.1, 16.34], [6.1, 1.52, 16.73], [4.76, 3.0, 18.45], [7.46, 0.39, 18.76], [6.11, 1.87, 20.48], [4.75, 4.12, 20.82], [7.45, 0.75, 22.52], [6.1, 2.99, 22.86], [4.74, 4.47, 24.58], [7.45, 1.86, 24.9], [6.09, 3.34, 26.59], [8.78, 3.34, 2.27], [10.13, 1.85, 3.96], [7.42, 4.47, 4.28], [8.77, 2.98, 6.0], [10.12, 0.74, 6.34], [7.41, 4.1, 8.04], [8.77, 1.87, 8.39], [10.12, 0.38, 10.11], [7.4, 2.99, 10.44], [8.78, 1.52, 12.15], [8.8, 4.06, 12.55], [7.44, 2.64, 14.45], [8.79, 0.4, 14.45], [8.82, 4.09, 16.34], [8.82, 1.52, 16.73], [7.46, 3.0, 18.43], [10.17, 0.39, 18.77], [8.81, 1.88, 20.47], [7.46, 4.11, 20.82], [10.16, 0.75, 22.52], [8.8, 2.99, 22.86], [7.45, 4.47, 24.58], [10.15, 1.86, 24.9], [8.79, 3.34, 26.59], [11.49, 3.34, 2.27], [12.84, 1.85, 3.96], [10.13, 4.47, 4.28], [11.48, 2.98, 6.0], [12.82, 0.74, 6.34], [10.12, 4.11, 8.04], [11.46, 1.87, 8.38], [12.78, 0.36, 10.07], [10.12, 2.98, 10.44], [11.47, 1.48, 12.14], [11.48, 4.08, 12.54], [10.16, 2.64, 14.43], [11.5, 0.4, 14.44], [11.53, 4.09, 16.33], [11.54, 1.54, 16.72], [10.17, 3.0, 18.43], [12.86, 0.38, 18.76], [11.51, 1.87, 20.48], [10.16, 4.11, 20.82], [12.86, 0.74, 22.52], [11.51, 2.99, 22.86], [10.15, 4.47, 24.58], [12.85, 1.86, 24.9], [11.5, 3.34, 26.59], [1.32, 2.66, 13.17]]}, "run_times": ["search for forms and paths on the learned potential PET-MAD, 14 runs (96 to 141 atoms): 2 to 438 s each on 8 vCPUs (AMD EPYC, Intel Xeon).", "search for forms and paths on the learned potential PET-MAD (141 atoms): 1,408 s on 16 vCPUs (Intel Xeon).", "r²SCAN relaxations of forms, paths and saddles in the DFT code, 14 runs (140 to 141 atoms): 173 to 733 s each on 16 vCPUs (AMD EPYC, Intel Xeon).", "r²SCAN single point, with a search for lower electronic states, in the DFT code, 12 runs (140 to 141 atoms): 52 to 65 s each on one H100.", "PBEsol stresses of the perfect crystal, for its lattice, in the DFT code (2 atoms): 13 s on 16 vCPUs (AMD EPYC).", "PBEsol single point, with a search for lower electronic states, in the DFT code, 5 runs (140 to 141 atoms): 25 to 30 s each on one H100.", "RPBE stresses of the perfect crystal, for its lattice, in the DFT code (2 atoms): 13 s on 16 vCPUs (AMD EPYC).", "RPBE single point, with a search for lower electronic states, in the DFT code, 5 runs (140 to 141 atoms): 27 to 36 s each on one H100.", "r²SCAN relaxations of forms, paths and saddles in the DFT code, 5 runs (96 to 97 atoms): 153 to 1,008 s each on 8 vCPUs (AMD EPYC).", "r²SCAN single point, with a search for lower electronic states, in the DFT code, 4 runs (96 to 97 atoms): 584 to 807 s each on 8 vCPUs (AMD EPYC).", "PBEsol single point, with a search for lower electronic states, in the DFT code, 4 runs (96 to 97 atoms): 351 to 420 s each on 8 vCPUs (AMD EPYC).", "RPBE single point, with a search for lower electronic states, in the DFT code, 4 runs (96 to 97 atoms): 338 to 365 s each on 8 vCPUs (AMD EPYC)."]}